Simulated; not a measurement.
{"series": "Adsorption of fluorinating gases on amorphous InGaZnO₄ with 6.9 OH per nm²", "what_changes": "the gas", "about": "These values are gathered from the members' own records, and the series may have further members that aren't given here. A pair of members is compared in the methods that have both. The methods disagree on it if two put it in opposite orders, each by more than any stated margin, and it's otherwise too close to tell if one is within that margin. Signs are counted likewise. A percentage is null where the mean size is within the margin. Agreement between methods doesn't show that they're right.", "quantities": [{"quantity": "adsorption energy, in eV", "methods_and_checks": ["Plane-wave PAW DFT, with one adsorbate in a periodic slab's cell. A learned potential proposed the poses, r²SCAN+rVV10 relaxed the best, and the other functionals took its lowest structure, which they relaxed again on metals and left as it was elsewhere, so another form may be lower in them. Each value is for the lowest structure found in which the adsorbate stays whole, counted from the clean slab and the free adsorbate, and is negative for binding. A member that reacted in every start, or in effect in its lowest structure, is missing. Reactions weren't searched for and no barrier was calculated, so a member with no remark on a lower product may be only metastable too. Members can also differ in their cell, as each one's coverage shows, and unlike surfaces in their slab's thickness and in how fully they're ended."], "members": [{"member": "HF", "note": "0.9 per nm²; hydrogen-bonded, with 1 Zn–O bond of the slab opened; counted from a metastable form of the clean slab; the search also met a lower product of a reaction, at -1.66 eV in r²SCAN+rVV10; its class is unchecked against measurements", "r²SCAN+rVV10": -0.97, "rev-vdW-DF2": -0.93, "RPBE-D3": -0.84, "HSE06-D3": -0.94, "ωB97M-V": -0.83}, {"member": "NF3", "note": "0.9 per nm²; no bond to the surface; counted from a metastable form of the clean slab; the search also met a lower product of a reaction, at -4.60 eV in r²SCAN+rVV10; its class is unchecked against measurements", "r²SCAN+rVV10": -0.38, "rev-vdW-DF2": -0.23, "RPBE-D3": -0.15, "HSE06-D3": -0.24, "ωB97M-V": -0.35}, {"member": "SF6", "note": "0.9 per nm²; no bond to the surface; counted from a metastable form of the clean slab; its class is unchecked against measurements", "r²SCAN+rVV10": -0.41, "rev-vdW-DF2": -0.27, "RPBE-D3": -0.28, "HSE06-D3": -0.35, "ωB97M-V": -0.39}, {"member": "ClF3", "note": "0.9 per nm²; Cl partly bonded to the surface's O at 2.10 Å, hydrogen-bonded; counted from a metastable form of the clean slab; the search also met a lower product of a reaction, at -2.45 eV in r²SCAN+rVV10; its class is unchecked against measurements", "r²SCAN+rVV10": -1.28, "rev-vdW-DF2": -1.15, "RPBE-D3": -0.9, "HSE06-D3": -0.88, "ωB97M-V": -0.87}, {"member": "XeF2", "note": "0.9 per nm²; hydrogen-bonded; counted from a metastable form of the clean slab; the search also met a lower product of a reaction, at -1.99 eV in r²SCAN+rVV10; its class is unchecked against measurements", "r²SCAN+rVV10": -0.74, "rev-vdW-DF2": -0.66, "RPBE-D3": -0.67, "HSE06-D3": -0.74, "ωB97M-V": -0.75}], "agreement": {"margin": 0.05, "all methods": {"on_each_member's_sign": {"agree": 5, "disagree": 0}, "on_each_pair's_order": {"agree": 8, "disagree": 1, "too_close_to_tell": 1}}, "rev-vdW-DF2 against r²SCAN+rVV10": {"on_each_member's_sign": {"agree": 5, "disagree": 0}, "on_each_pair's_order": {"agree": 9, "disagree": 0, "too_close_to_tell": 1}, "mean_difference": 0.108, "mean_absolute_difference_as_percent_of_the_mean_size": 14.3, "mean_absolute_difference_in_changes_between_members_as_percent_of_their_mean_size": 11.9}, "RPBE-D3 against r²SCAN+rVV10": {"on_each_member's_sign": {"agree": 5, "disagree": 0}, "on_each_pair's_order": {"agree": 9, "disagree": 0, "too_close_to_tell": 1}, "mean_difference": 0.188, "mean_absolute_difference_as_percent_of_the_mean_size": 24.9, "mean_absolute_difference_in_changes_between_members_as_percent_of_their_mean_size": 30.5}, "HSE06-D3 against r²SCAN+rVV10": {"on_each_member's_sign": {"agree": 5, "disagree": 0}, "on_each_pair's_order": {"agree": 8, "disagree": 1, "too_close_to_tell": 1}, "mean_difference": 0.126, "mean_absolute_difference_as_percent_of_the_mean_size": 16.7, "mean_absolute_difference_in_changes_between_members_as_percent_of_their_mean_size": 38.6}, "ωB97M-V against r²SCAN+rVV10": {"on_each_member's_sign": {"agree": 5, "disagree": 0}, "on_each_pair's_order": {"agree": 8, "disagree": 0, "too_close_to_tell": 2}, "mean_difference": 0.118, "mean_absolute_difference_as_percent_of_the_mean_size": 16.1, "mean_absolute_difference_in_changes_between_members_as_percent_of_their_mean_size": 40.7}}}]}